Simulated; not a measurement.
{"formula": "Ti6RhP2", "space_group": "P-62m", "property": "orbital make-up of the electronic states", "method": {"name": "r²SCAN, with Löwdin's projections of the states", "program": "our DFT code", "known_error": "In our tests on 61 crystals, our DFT code and VASP agreed within 0.05 eV on a centre and 1 point on a share nine times in ten, but another choice of orbitals often changes a share by 10 to 60% of itself, and typically moves a centre by 0.1 eV, or by 0.3 for an early metal's d and 0.7 for a metal's p."}, "notes": ["Our DFT code projects the states on free atoms' orbitals, made orthogonal by Löwdin's method, and our own script averages over energy, so counts and shares are approximate.", "A shell's centre is the mean energy of the middle 80% of its filled states, over all its element's atoms, and its marks are the means around their 10% and 90% points. Its count includes its share of the bonds, so a formally empty shell has one too.", "Energies are from the Fermi level, and states are counted down to −12 eV, or −17 for Ti 3d and P 3p. A shell may have gaps between its marks, so its centre is a mean and needn't be a level. Weight in a distant band can pull a mark far out, and the centre too.", "Densities of states are of both spins, and are converged to about 5%, except beside narrow peaks and in dips. Those at the Fermi level are averaged over about 0.1 eV, so beside a steep edge they take in its tail.", "The rest of the states lies in shells that aren't named, such as most elements' outer s, or in no orbital, as between the atoms. Most metals' empty p shells aren't projected on, so their neighbours' counts and shares take in part of that weight."], "values": {"filled_shells": {"Ti 3d": {"electrons_per_atom": 3.0, "centre_eV": -1.67, "lower_mark_eV": -4.5, "upper_mark_eV": -0.2}, "Rh 4d": {"electrons_per_atom": 8.2, "centre_eV": -3.65, "lower_mark_eV": -4.5, "upper_mark_eV": -2.4}, "P 3p": {"electrons_per_atom": 3.9, "centre_eV": -4.17, "lower_mark_eV": -5.6, "upper_mark_eV": -2.1}}, "states_at_the_fermi_level_per_eV_per_atom": 0.89, "mean_states_per_eV_per_atom_in_ranges_from_the_fermi_level": {"−1.5 to 0 eV": 1.0, "−0.3 to 0 eV": 1.03, "0 to 0.3 eV": 0.71, "0 to 1.5 eV": 0.78}, "shares_at_the_fermi_level_percent": {"Ti 3d": 86, "Rh 4d": 3, "P 3p": 2, "the rest": 9}, "states_at_the_fermi_level_per_eV_per_atom_of_its_element": {"Ti 3d": 1.15, "Rh 4d": 0.26, "P 3p": 0.069}}, "structure": {"cell": {"a": 6.904, "c": 3.324}, "sites": [["Ti", "3f", 0.4177, 0, 0], ["Ti", "3g", 0.7343, 0, 0.5], ["Rh", "1a", 0, 0, 0], ["P", "2d", "1/3", "2/3", 0.5]], "relaxed_in": "r²SCAN", "starting_structure": "a guess, made by putting other elements into a structure that a learned potential had relaxed, and scaling its cell"}, "ground_state": {"method": "r²SCAN", "program": "our DFT code", "energy_above_hull_meV_per_atom": 102, "magnetic_order": "none"}, "notes_on_the_results": {"notes": ["Within 1.5 eV of the Fermi level the density of states, per eV and atom and averaged over about 0.1 eV, is highest (1.39) at −0.80 eV. It stays above half of that from −1.38 to +0.13 eV. Within 1.5 eV of the Fermi level it is lowest (0.46) at +0.50 eV."]}, "run_times": {"this_property": ["Our DFT code, r²SCAN single point with density of states (9 atoms, 396 k-points, 2,420-point k-mesh for the density of states): 60 s on 4 vCPUs (AMD EPYC)."]}}